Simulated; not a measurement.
{"subject": "Diffusion of the N vacancy along the Σ7 (21-30) twin boundary of TaN (WC type)", "series": ["Vacancies, alone or with a guest, diffusing along the Σ7 (21-30) twin boundary of TaN (WC type), in which the moving element changes", "Diffusion of the N vacancy along grain boundaries of TaN (WC type), in which the boundary changes"], "method": "Plane-wave PAW r²SCAN, at a cutoff of 510 eV, with no spin–orbit coupling, zero-point energy, tunnelling or entropy. The periodic cell has 208 sites and one defect, 9.7 Å from its images. Its size is fixed, as are the atoms at its second boundary, 13.0 Å away. The perfect crystal's cell has 128 sites, and meshes that are about as dense. A learned potential proposed the defect's forms and the hops between them, some of several atoms at once, within about 4.5 Å of the boundary. An optimiser of ours then relaxed on r²SCAN's forces the forms that might be lowest, and the forms and saddles of the lowest routes, aiming at 0.03 eV/Å, on 4 k-points and with a Gaussian smearing of 0.25 eV. Those runs had no spin. Hops in which atoms pass from site to site in a ring round the cell were left out. Each relaxed hop was traced from end to end, in steps that move no atom by more than about 1 Å, so a short one may have no points but its ends and its top. No frequencies were calculated. Each energy is a single point on 23 k-points, with a search for lower electronic states, extrapolated from a smearing of 0.15 eV. There the program solves a few k-points and interpolates to the rest, and the search's trials take a coarser mesh. The other methods are such single points on r²SCAN's deciding structures, on 23 k-points, scaled to their own volume of TaN: PBEsol (480 eV, lengths × 0.9954) and RPBE (480 eV, lengths × 1.0098). Lengths, charges and moments are r²SCAN's. A route is a chain of hops that carries the defect on without end, at least partly along the named direction, and its migration barrier is its highest point over that defect's lowest form. Of the host's atoms only N was sent from site to site, so forms and routes with antisites weren't sought, though any that turned up count. They could raise or lower the barrier. The clean boundary has the crystal's composition, and a strongly bound defect may mean that a real one doesn't. Each migration barrier counts from the lowest state in its own cell, so where the boundary binds the mover it can have a higher one than the crystal and still carry more.", "known_errors": "In random cases without a gap, a second search, twice as hard and on another potential, changed the easiest direction's value by 0.03 eV on average (2% of the mean value), and by over 0.1 eV in 4 of 32, and the other direction's by 0.02 eV on average (1% of the mean value), and by over 0.1 eV in 3 of 32. In tests, mostly of metals' grain boundaries, a new search in a cell of about twice the area changed the easiest direction's value by 0.15 eV on average (8% of the mean value), and by over 0.1 eV in 7 of 12, and the other direction's by 0.13 eV on average (6% of the mean value), and by over 0.1 eV in 3 of 11. One ordered boundary or interface at 0 K isn't a real one, which is more disordered and has many routes.", "lab_check": "Too few measurements could be compared to pass or fail our migration barriers in conducting compounds. The mean error of r²SCAN was 1.56 eV for 3 loosely measured activation energies of guests in films of TiN (205% of their size, with all of ours too high). Such measurements disagree widely, and a film may have open gaps between its grains.", "clean_boundary": {"method": "r²SCAN", "crystal": "WC type", "sigma": 7, "disorientation_deg": 38.21, "energy_J_m2": 2.008, "excess_volume_A": 0.55, "work_of_separation_J_m2": 4.87, "roomiest_hole_radius_A": 2.34, "roomiest_hole_radius_in_the_bulk_A": 1.84, "repeat_in_coincidence_cells": 1, "found_by": "A search of 1,916 trials on interatomic potentials, ranked by the learned PET-MAD, varied the grains' slide, the boundary's number of atoms and its repeat, at the crystal's composition. r²SCAN relaxed the lowest candidates, and this is the lowest of those that ended soundly, or the simplest that ties with it. Another form lies within 3% of its energy.", "parted_faces": "That work of separation is to the faces that its cut leaves. "}, "in_the_perfect_crystal": [{"defect": "the N vacancy", "searched": {"PET-MAD": {"starts": 5, "forms": 2, "paths": 7}, "r²SCAN": {"forms": 2, "paths": 1}}, "forms": [{"form": "A", "emptiest_N_site_before_it_was_emptied": {"neighbours_A": {"Ta": [2.23, 2.23, 2.23, 2.23, 2.23, 2.23]}, "next_atom_beyond_those_A": 2.88, "Voronoi_volume_A3": 10.8}, "nearest_atom_to_that_site_now_A": 2.24, "over_the_lowest_form_eV": {"r²SCAN": 0.0}}, {"form": "B", "emptiest_N_site_before_it_was_emptied": {"neighbours_A": {"Ta": [2.23, 2.23, 2.23, 2.23, 2.23, 2.23]}, "next_atom_beyond_those_A": 2.88, "Voronoi_volume_A3": 10.8}, "nearest_atom_to_that_site_now_A": 2.21, "host_atoms_well_off_their_sites": 1, "over_the_lowest_form_eV": {"r²SCAN": 6.83}}], "main_hops": [{"hop": 1, "between_forms": ["A", "A"], "atoms_that_move_A": [["N", 2.92]], "N_at_the_top": {"neighbours_A": {"Ta": [2.04, 2.04, 2.23, 2.24, 2.45, 2.45], "N": [2.24]}, "next_atom_beyond_those_A": 3.07, "Voronoi_volume_A3": 11.2, "Bader_charge_e": -1.74}, "top_over_its_two_ends_eV": {"r²SCAN": [4.31, 4.31]}, "top_over_the_lowest_form_eV": {"r²SCAN": 4.31}}], "lowest_route_in_any_direction": {"hops_in_a_repeat": 1, "repeat_A": 2.94, "highest_hop": 1, "migration_barrier_eV": {"r²SCAN": 4.31, "PBEsol": 3.9, "RPBE": 3.77}}}], "at_the_boundary": [{"defect": "the N vacancy", "searched": {"PET-MAD": {"starts": 41, "forms": 26, "paths": 626}, "r²SCAN": {"forms": 17, "paths": 13}}, "forms": [{"form": "A", "emptiest_N_site_before_it_was_emptied": {"height_A": 0.99, "neighbours_A": {"Ta": [2.08, 2.08, 2.18, 2.18, 2.24]}, "next_atom_beyond_those_A": 2.6, "Voronoi_volume_A3": 10.3}, "nearest_atom_to_that_site_now_A": 2.09, "over_the_lowest_form_eV": {"r²SCAN": 0.0}}, {"form": "B", "emptiest_N_site_before_it_was_emptied": {"height_A": 1.36, "neighbours_A": {"Ta": [2.06, 2.11, 2.11, 2.16, 2.16]}, "next_atom_beyond_those_A": 2.54, "Voronoi_volume_A3": 10.1}, "nearest_atom_to_that_site_now_A": 1.98, "over_the_lowest_form_eV": {"r²SCAN": 0.62}}, {"form": "C", "emptiest_N_site_before_it_was_emptied": {"height_A": 2.26, "neighbours_A": {"Ta": [2.0, 2.12, 2.12, 2.14, 2.14]}, "next_atom_beyond_those_A": 2.54, "Voronoi_volume_A3": 10.5}, "nearest_atom_to_that_site_now_A": 1.94, "over_the_lowest_form_eV": {"r²SCAN": 1.2}}, {"form": "D", "emptiest_N_site_before_it_was_emptied": {"height_A": 3.28, "neighbours_A": {"Ta": [2.06, 2.13, 2.13, 2.17, 2.17]}, "next_atom_beyond_those_A": 2.71, "Voronoi_volume_A3": 10.6}, "nearest_atom_to_that_site_now_A": 2.0, "over_the_lowest_form_eV": {"r²SCAN": 1.26}}, {"form": "E", "emptiest_N_site_before_it_was_emptied": {"height_A": 0.99, "neighbours_A": {"Ta": [2.08, 2.08, 2.18, 2.18, 2.24]}, "next_atom_beyond_those_A": 2.6, "Voronoi_volume_A3": 10.3}, "nearest_atom_to_that_site_now_A": 2.03, "host_atoms_well_off_their_sites": 1, "over_the_lowest_form_eV": {"r²SCAN": 1.32}}, {"form": "F", "emptiest_N_site_before_it_was_emptied": {"height_A": 1.36, "neighbours_A": {"Ta": [2.06, 2.11, 2.11, 2.16, 2.16]}, "next_atom_beyond_those_A": 2.54, "Voronoi_volume_A3": 10.1}, "nearest_atom_to_that_site_now_A": 2.0, "host_atoms_well_off_their_sites": 1, "over_the_lowest_form_eV": {"r²SCAN": 1.51}}, {"form": "G", "emptiest_N_site_before_it_was_emptied": {"height_A": 0.99, "neighbours_A": {"Ta": [2.08, 2.08, 2.18, 2.18, 2.24]}, "next_atom_beyond_those_A": 2.6, "Voronoi_volume_A3": 10.3}, "nearest_atom_to_that_site_now_A": 2.07, "host_atoms_well_off_their_sites": 1, "over_the_lowest_form_eV": {"r²SCAN": 1.75}}, {"form": "H", "emptiest_N_site_before_it_was_emptied": {"height_A": 1.36, "neighbours_A": {"Ta": [2.06, 2.11, 2.11, 2.16, 2.16]}, "next_atom_beyond_those_A": 2.54, "Voronoi_volume_A3": 10.1}, "nearest_atom_to_that_site_now_A": 1.94, "host_atoms_well_off_their_sites": 1, "over_the_lowest_form_eV": {"r²SCAN": 1.85}}, {"form": "I", "emptiest_N_site_before_it_was_emptied": {"height_A": 3.28, "neighbours_A": {"Ta": [2.06, 2.13, 2.13, 2.17, 2.17]}, "next_atom_beyond_those_A": 2.71, "Voronoi_volume_A3": 10.6}, "nearest_atom_to_that_site_now_A": 2.04, "host_atoms_well_off_their_sites": 1, "over_the_lowest_form_eV": {"r²SCAN": 3.44}}], "main_hops": [{"hop": 1, "between_forms": ["F", "H"], "atoms_that_move_A": [["N", 1.57]], "N_at_the_top": {"height_A": 0.69, "neighbours_A": {"Ta": [1.96, 2.1, 2.1]}, "next_atom_beyond_those_A": 2.61, "Voronoi_volume_A3": 13.1, "Bader_charge_e": -1.68}, "top_over_its_two_ends_eV": {"r²SCAN": [0.8, 0.46]}, "top_over_the_lowest_form_eV": {"r²SCAN": 2.31}}, {"hop": 2, "between_forms": ["B", "H"], "atoms_that_move_A": [["N", 2.04]], "N_at_the_top": {"height_A": 0.3, "neighbours_A": {"Ta": [1.9, 1.91, 2.06]}, "next_atom_beyond_those_A": 2.73, "Voronoi_volume_A3": 13.6, "Bader_charge_e": -1.65}, "top_over_its_two_ends_eV": {"r²SCAN": [2.71, 1.48]}, "top_over_the_lowest_form_eV": {"r²SCAN": 3.33}}, {"hop": 3, "between_forms": ["A", "B"], "atoms_that_move_A": [["N", 2.5]], "N_at_the_top": {"height_A": 1.02, "neighbours_A": {"Ta": [1.91, 1.96]}, "next_atom_beyond_those_A": 2.32, "Voronoi_volume_A3": 11.7, "Bader_charge_e": -1.64}, "top_over_its_two_ends_eV": {"r²SCAN": [3.92, 3.31]}, "top_over_the_lowest_form_eV": {"r²SCAN": 3.92}}, {"hop": 4, "between_forms": ["I", "C"], "atoms_that_move_A": [["N", 2.03]], "N_at_the_top": {"height_A": 3.1, "neighbours_A": {"Ta": [1.94, 1.98]}, "next_atom_beyond_those_A": 2.41, "Voronoi_volume_A3": 12.3, "moment_muB": 0.02}, "top_over_its_two_ends_eV": {"r²SCAN": [0.71, 2.95]}, "top_over_the_lowest_form_eV": {"r²SCAN": 4.14}}, {"hop": 5, "between_forms": ["D", "I"], "atoms_that_move_A": [["N", 2.03]], "N_at_the_top": {"height_A": 2.63, "neighbours_A": {"Ta": [1.94, 1.97]}, "next_atom_beyond_those_A": 2.34, "Voronoi_volume_A3": 12.1}, "top_over_its_two_ends_eV": {"r²SCAN": [2.91, 0.73]}, "top_over_the_lowest_form_eV": {"r²SCAN": 4.16}}, {"hop": 6, "between_forms": ["A", "D"], "atoms_that_move_A": [["N", 2.59]], "N_at_the_top": {"height_A": 2.14, "neighbours_A": {"Ta": [1.95, 2.0, 2.11]}, "next_atom_beyond_those_A": 2.4, "Voronoi_volume_A3": 12.9, "Bader_charge_e": -1.58}, "top_over_its_two_ends_eV": {"r²SCAN": [4.37, 3.11]}, "top_over_the_lowest_form_eV": {"r²SCAN": 4.37}}], "lowest_route_along_[0001]": {"hops_in_a_repeat": 4, "repeat_A": {"[0001]": 2.89, "[4-510]": 0.0}, "highest_hop": 2, "migration_barrier_eV": {"r²SCAN": 3.33, "PBEsol": 3.33, "RPBE": 2.94}}, "lowest_route_along_[4-510]": {"hops_in_a_repeat": 7, "repeat_A": {"[0001]": 2.88, "[4-510]": 7.77}, "highest_hop": 6, "migration_barrier_eV": {"r²SCAN": 4.37, "PBEsol": 4.18, "RPBE": 3.91}}}], "result": {"in the perfect crystal": {"migration_barrier_eV": {"r²SCAN": 4.31, "PBEsol": 3.9, "RPBE": 3.77}}, "along [0001]": {"migration_barrier_eV": {"r²SCAN": 3.33, "PBEsol": 3.33, "RPBE": 2.94}}, "along [4-510]": {"migration_barrier_eV": {"r²SCAN": 4.37, "PBEsol": 4.18, "RPBE": 3.91}}, "segregation_energy_eV_negative_if_bound": {"r²SCAN": -2.96, "PBEsol": -2.81, "RPBE": -2.64}, "easiest_top_over_the_lowest_state_in_the_perfect_crystal_eV": {"r²SCAN": 0.37, "PBEsol": 0.51, "RPBE": 0.3}, "easiest_direction_less_the_perfect_crystal_eV": {"r²SCAN": -0.98, "PBEsol": -0.57, "RPBE": -0.83}, "agreement": "The methods agree on the sign. In r²SCAN, PBEsol and RPBE the migration barrier is lower along the boundary. They span 0.41 eV, or 42% of the largest.", "with_the_segregation_energy_counted": {"about": "That difference plus the segregation energy is the change in the activation energy of the flux that this defect carries, while it's dilute and in equilibrium with the perfect crystal. A strongly bound one soon fills its sites, and then gains less. Another defect may carry more.", "easiest_direction_less_the_perfect_crystal_eV": {"r²SCAN": -3.94, "PBEsol": -3.38, "RPBE": -3.47}, "agreement": "The methods agree on the sign. In r²SCAN, PBEsol and RPBE that flux has a lower activation energy along the boundary. They span 0.56 eV, or 14% of the largest."}, "log10_rates": {"about": "The common logarithm of (kT/h) exp(−E/kT), per second, with that migration barrier as E. The prefactor is assumed, and entropies and correlation are left out, so it may be off by a few powers of ten. It's for a defect that is already there.", "at_100_C": {"easiest direction": {"r²SCAN": -32.1, "PBEsol": -32.1, "RPBE": -26.8, "spread": 5.3}, "perfect crystal": {"r²SCAN": -45.3, "PBEsol": -39.8, "RPBE": -38.0, "spread": 7.3}}, "at_400_C": {"easiest direction": {"r²SCAN": -11.8, "PBEsol": -11.8, "RPBE": -8.9, "spread": 2.9}, "perfect crystal": {"r²SCAN": -19.1, "PBEsol": -16.1, "RPBE": -15.1, "spread": 4.0}}}}, "structures": {"of": "the N vacancy, at the boundary, relaxed in r²SCAN", "cell_A": [[5.7695, 7.7693, 0.0], [-5.7695, 7.7693, 0.0], [0.0, 0.0, 26.0802]], "boundary_at_z_A": 13.04, "symbols": "Ta Ta Ta Ta Ta Ta Ta Ta Ta Ta Ta Ta Ta Ta Ta Ta N N N N N N N N N N N N Ta Ta Ta Ta Ta Ta Ta Ta Ta Ta Ta Ta Ta Ta Ta Ta Ta Ta Ta Ta Ta Ta Ta Ta Ta Ta Ta Ta Ta Ta Ta Ta Ta Ta Ta Ta Ta Ta Ta Ta Ta Ta Ta Ta Ta Ta Ta Ta Ta Ta Ta Ta Ta Ta Ta Ta Ta Ta Ta Ta Ta Ta Ta Ta Ta Ta Ta Ta Ta Ta Ta Ta Ta Ta Ta Ta Ta Ta Ta Ta Ta Ta Ta Ta Ta Ta Ta Ta N N N N N N N N N N N N N N N N N N N N N N N N N N N N N N N N N N N N N N N N N N N N N N N N N N N N N N N N N N N N N N N N N N N N N N N N N N N N N N N N N N N N N N N N N N N", "lowest_form_A": [[-1.44, 10.6, 0.33], [-1.44, 14.56, 1.42], [-1.44, 12.93, 24.48], [-2.88, 7.93, 25.13], [1.44, 2.83, 0.33], [1.44, 6.79, 1.42], [1.44, 5.16, 24.48], [0.0, 0.16, 25.13], [1.44, 10.6, 0.33], [1.44, 14.56, 1.42], [1.44, 12.93, 24.48], [0.0, 7.93, 25.13], [4.33, 10.6, 0.33], [4.33, 14.56, 1.42], [4.33, 12.93, 24.48], [2.88, 7.93, 25.13], [-1.44, 12.62, 1.13], [-1.44, 9.42, 24.72], [-2.88, 11.55, 25.09], [1.44, 4.85, 1.13], [1.44, 1.65, 24.72], [0.0, 3.78, 25.09], [1.44, 12.62, 1.13], [1.44, 9.42, 24.72], [0.0, 11.55, 25.09], [4.33, 12.62, 1.13], [4.33, 9.42, 24.72], [2.88, 11.55, 25.09], [-2.88, 11.97, 2.55], [-2.88, 9.24, 3.49], [-2.88, 14.26, 4.43], [-2.88, 11.48, 5.44], [-2.88, 8.7, 6.38], [-2.88, 13.7, 7.34], [-2.88, 10.92, 8.35], [-2.88, 8.14, 9.26], [-2.88, 13.14, 10.25], [-1.46, 10.35, 11.46], [-2.88, 15.39, 12.09], [-1.43, 12.74, 13.39], [-1.45, 8.76, 14.45], [-2.88, 11.33, 15.56], [-2.88, 14.08, 16.52], [-2.88, 9.05, 17.46], [-2.88, 11.83, 18.46], [-2.88, 14.61, 19.42], [-2.88, 9.61, 20.37], [-2.88, 12.38, 21.37], [-2.88, 15.16, 22.3], [-2.88, 10.19, 23.31], [0.0, 4.2, 2.55], [0.0, 1.47, 3.49], [0.0, 6.49, 4.43], [0.0, 3.71, 5.44], [0.0, 0.93, 6.38], [0.0, 5.93, 7.34], [0.01, 3.16, 8.35], [0.0, 0.38, 9.26], [0.01, 5.34, 10.28], [1.46, 2.58, 11.46], [0.01, 7.6, 12.09], [1.43, 4.97, 13.39], [1.45, 0.99, 14.45], [0.01, 3.56, 15.57], [0.0, 6.3, 16.52], [0.0, 1.28, 17.46], [0.0, 4.06, 18.46], [0.0, 6.84, 19.41], [0.0, 1.84, 20.37], [0.0, 4.61, 21.37], [0.0, 7.39, 22.3], [0.0, 2.42, 23.31], [0.0, 11.97, 2.55], [0.0, 9.24, 3.49], [0.0, 14.26, 4.43], [-0.0, 11.48, 5.44], [0.0, 8.7, 6.38], [0.0, 13.7, 7.34], [-0.01, 10.93, 8.35], [-0.0, 8.15, 9.26], [-0.01, 13.11, 10.28], [1.43, 10.38, 11.45], [-0.01, 15.37, 12.09], [1.43, 12.71, 13.37], [1.44, 8.75, 14.46], [-0.01, 11.33, 15.57], [0.0, 14.07, 16.52], [-0.0, 9.05, 17.46], [-0.0, 11.83, 18.46], [0.0, 14.61, 19.41], [-0.0, 9.61, 20.37], [0.0, 12.38, 21.37], [0.0, 15.16, 22.3], [0.0, 10.19, 23.31], [2.88, 11.97, 2.55], [2.88, 9.24, 3.49], [2.88, 14.26, 4.43], [2.88, 11.48, 5.44], [2.88, 8.7, 6.38], [2.88, 13.7, 7.34], [2.88, 10.92, 8.34], [2.88, 8.15, 9.26], [2.88, 13.11, 10.28], [4.34, 10.38, 11.45], [2.88, 15.37, 12.1], [4.34, 12.71, 13.37], [4.33, 8.75, 14.46], [2.88, 11.33, 15.58], [2.88, 14.07, 16.51], [2.88, 9.05, 17.46], [2.88, 11.83, 18.47], [2.88, 14.61, 19.41], [2.88, 9.61, 20.37], [2.88, 12.38, 21.37], [2.88, 15.16, 22.3], [2.88, 10.19, 23.31], [-1.44, 10.38, 2.4], [-1.44, 15.42, 3.29], [-1.44, 12.6, 4.16], [-1.44, 9.8, 5.11], [-1.44, 14.8, 6.06], [-1.44, 12.03, 7.03], [-1.44, 9.26, 7.99], [-1.44, 14.24, 8.93], [-1.47, 11.58, 9.81], [-1.44, 8.48, 10.78], [-1.47, 13.86, 11.68], [-1.47, 10.72, 14.09], [-1.44, 12.93, 15.44], [-1.44, 7.89, 16.31], [-1.44, 10.71, 17.18], [-1.44, 13.51, 18.14], [-1.44, 8.51, 19.08], [-1.44, 11.28, 20.06], [-1.44, 14.04, 21.02], [-1.44, 9.06, 21.97], [-1.44, 11.73, 22.8], [-1.44, 14.82, 23.82], [1.44, 2.61, 2.4], [1.44, 7.65, 3.29], [1.44, 4.83, 4.16], [1.44, 2.03, 5.11], [1.44, 7.03, 6.06], [1.44, 4.26, 7.03], [1.44, 1.49, 7.99], [1.44, 6.48, 8.93], [1.47, 3.81, 9.81], [1.44, 0.71, 10.78], [1.47, 6.1, 11.69], [0.02, 3.99, 12.05], [1.47, 2.95, 14.08], [1.44, 5.16, 15.44], [1.44, 0.12, 16.31], [1.44, 2.94, 17.18], [1.44, 5.74, 18.14], [1.44, 0.74, 19.08], [1.44, 3.51, 20.06], [1.44, 6.27, 21.02], [1.44, 1.3, 21.97], [1.44, 3.96, 22.8], [1.44, 7.05, 23.82], [1.44, 10.38, 2.4], [1.44, 15.42, 3.29], [1.44, 12.6, 4.15], [1.44, 9.8, 5.11], [1.44, 14.8, 6.06], [1.44, 12.03, 7.03], [1.44, 9.27, 7.99], [1.44, 14.24, 8.94], [1.44, 11.58, 9.77], [1.44, 8.49, 10.78], [1.44, 13.89, 11.68], [-0.02, 11.76, 12.05], [1.44, 10.68, 14.16], [1.44, 12.92, 15.44], [1.44, 7.89, 16.33], [1.44, 10.71, 17.18], [1.44, 13.51, 18.14], [1.44, 8.51, 19.09], [1.44, 11.28, 20.06], [1.44, 14.04, 21.02], [1.44, 9.06, 21.97], [1.44, 11.73, 22.8], [1.44, 14.82, 23.82], [4.33, 10.38, 2.4], [4.33, 15.42, 3.29], [4.33, 12.6, 4.15], [4.33, 9.8, 5.11], [4.33, 14.8, 6.06], [4.33, 12.03, 7.03], [4.33, 9.27, 7.99], [4.33, 14.24, 8.94], [4.33, 11.58, 9.77], [4.33, 8.49, 10.78], [4.33, 13.89, 11.68], [2.88, 11.75, 12.05], [4.33, 10.68, 14.16], [4.33, 12.93, 15.44], [4.33, 7.89, 16.33], [4.33, 10.71, 17.18], [4.33, 13.51, 18.14], [4.33, 8.51, 19.09], [4.33, 11.28, 20.06], [4.33, 14.04, 21.02], [4.33, 9.06, 21.97], [4.33, 11.73, 22.8], [4.33, 14.82, 23.82]], "top_of_the_easiest_route_A": [[-1.44, 10.6, 0.33], [-1.44, 14.56, 1.42], [-1.44, 12.93, 24.48], [-2.88, 7.93, 25.13], [1.44, 2.83, 0.33], [1.44, 6.79, 1.42], [1.44, 5.16, 24.48], [0.0, 0.16, 25.13], [1.44, 10.6, 0.33], [1.44, 14.56, 1.42], [1.44, 12.93, 24.48], [0.0, 7.93, 25.13], [4.33, 10.6, 0.33], [4.33, 14.56, 1.42], [4.33, 12.93, 24.48], [2.88, 7.93, 25.13], [-1.44, 12.62, 1.13], [-1.44, 9.42, 24.72], [-2.88, 11.55, 25.09], [1.44, 4.85, 1.13], [1.44, 1.65, 24.72], [0.0, 3.78, 25.09], [1.44, 12.62, 1.13], [1.44, 9.42, 24.72], [0.0, 11.55, 25.09], [4.33, 12.62, 1.13], [4.33, 9.42, 24.72], [2.88, 11.55, 25.09], [-2.88, 11.97, 2.54], [-2.88, 9.23, 3.48], [-2.88, 14.25, 4.43], [-2.88, 11.47, 5.43], [-2.88, 8.69, 6.38], [-2.88, 13.68, 7.34], [-2.89, 10.91, 8.32], [-2.87, 8.13, 9.25], [-2.91, 13.09, 10.27], [-1.43, 10.41, 11.4], [-2.87, 15.33, 12.13], [-1.49, 12.78, 13.31], [-1.42, 8.81, 14.47], [-2.89, 11.37, 15.58], [-2.89, 14.09, 16.53], [-2.89, 9.07, 17.47], [-2.89, 11.85, 18.47], [-2.89, 14.62, 19.42], [-2.89, 9.62, 20.38], [-2.89, 12.39, 21.38], [-2.89, 15.16, 22.3], [-2.89, 10.2, 23.31], [0.0, 4.2, 2.55], [0.0, 1.46, 3.49], [0.0, 6.48, 4.43], [0.0, 3.7, 5.43], [0.0, 0.91, 6.39], [0.0, 5.92, 7.33], [-0.0, 3.14, 8.34], [0.01, 0.34, 9.31], [-0.0, 5.35, 10.28], [1.44, 2.62, 11.42], [0.04, 7.62, 12.08], [1.43, 4.96, 13.37], [1.46, 1.03, 14.48], [-0.01, 3.6, 15.58], [-0.01, 6.32, 16.53], [-0.0, 1.3, 17.47], [-0.0, 4.08, 18.47], [-0.0, 6.85, 19.42], [-0.0, 1.85, 20.38], [-0.0, 4.62, 21.38], [-0.0, 7.39, 22.3], [-0.0, 2.42, 23.31], [0.0, 11.97, 2.54], [0.0, 9.23, 3.48], [0.0, 14.25, 4.43], [0.0, 11.47, 5.42], [0.01, 8.69, 6.37], [0.0, 13.69, 7.34], [0.0, 10.91, 8.31], [0.03, 8.14, 9.23], [-0.02, 13.05, 10.24], [1.44, 10.36, 11.37], [0.02, 15.42, 12.22], [1.34, 12.59, 13.33], [1.45, 8.71, 14.46], [-0.02, 11.36, 15.59], [-0.01, 14.09, 16.52], [-0.01, 9.06, 17.47], [-0.0, 11.84, 18.47], [-0.0, 14.62, 19.42], [-0.0, 9.62, 20.38], [-0.0, 12.39, 21.38], [-0.0, 15.16, 22.3], [-0.0, 10.2, 23.31], [2.89, 11.97, 2.55], [2.89, 9.23, 3.48], [2.89, 14.25, 4.43], [2.89, 11.47, 5.43], [2.89, 8.68, 6.38], [2.89, 13.68, 7.34], [2.89, 10.91, 8.34], [2.9, 8.12, 9.28], [2.9, 13.11, 10.3], [4.31, 10.34, 11.43], [3.0, 15.61, 12.08], [4.36, 12.7, 13.34], [4.33, 8.75, 14.47], [2.88, 11.36, 15.58], [2.88, 14.1, 16.54], [2.88, 9.06, 17.47], [2.88, 11.84, 18.47], [2.88, 14.62, 19.42], [2.88, 9.62, 20.38], [2.88, 12.39, 21.38], [2.88, 15.16, 22.3], [2.88, 10.2, 23.31], [-1.44, 10.37, 2.4], [-1.44, 15.41, 3.29], [-1.44, 12.59, 4.15], [-1.44, 9.79, 5.1], [-1.44, 14.79, 6.06], [-1.44, 12.02, 7.01], [-1.44, 9.25, 7.96], [-1.44, 14.21, 8.96], [-1.45, 11.57, 9.72], [-1.36, 8.53, 10.7], [-2.87, 11.8, 12.03], [-1.45, 10.72, 14.18], [-1.45, 12.97, 15.41], [-1.45, 7.91, 16.34], [-1.45, 10.74, 17.19], [-1.45, 13.52, 18.14], [-1.44, 8.52, 19.09], [-1.44, 11.29, 20.06], [-1.44, 14.05, 21.02], [-1.44, 9.07, 21.97], [-1.44, 11.73, 22.8], [-1.44, 14.82, 23.82], [1.44, 2.6, 2.4], [1.45, 7.64, 3.29], [1.44, 4.82, 4.15], [1.44, 2.02, 5.11], [1.45, 7.02, 6.05], [1.44, 4.24, 7.02], [1.44, 1.47, 8.0], [1.45, 6.46, 8.92], [1.43, 3.8, 9.75], [1.46, 0.71, 10.79], [1.43, 6.11, 11.66], [-0.02, 3.98, 12.05], [1.44, 2.95, 14.18], [1.44, 5.19, 15.44], [1.44, 0.14, 16.34], [1.44, 2.97, 17.19], [1.44, 5.75, 18.14], [1.44, 0.75, 19.09], [1.44, 3.52, 20.06], [1.44, 6.28, 21.02], [1.44, 1.3, 21.97], [1.44, 3.96, 22.8], [1.44, 7.05, 23.82], [1.44, 10.37, 2.4], [1.44, 15.41, 3.29], [1.44, 12.59, 4.15], [1.45, 9.79, 5.1], [1.44, 14.79, 6.06], [1.45, 12.02, 7.02], [1.46, 9.25, 7.98], [1.45, 14.21, 8.97], [1.44, 11.57, 9.74], [1.46, 8.46, 10.77], [1.71, 14.36, 12.74], [-0.03, 11.82, 12.01], [1.44, 10.62, 14.22], [1.43, 12.96, 15.4], [1.44, 7.9, 16.34], [1.44, 10.73, 17.19], [1.44, 13.52, 18.14], [1.44, 8.52, 19.09], [1.44, 11.29, 20.06], [1.44, 14.05, 21.02], [1.44, 9.07, 21.97], [1.44, 11.73, 22.8], [1.44, 14.82, 23.82], [4.33, 10.37, 2.4], [4.33, 15.41, 3.29], [4.33, 12.59, 4.15], [4.33, 9.79, 5.11], [4.33, 14.79, 6.05], [4.33, 12.01, 7.03], [4.34, 9.24, 8.01], [4.34, 14.24, 8.92], [4.32, 11.58, 9.77], [4.33, 8.41, 10.83], [4.31, 13.93, 11.7], [2.84, 11.79, 12.04], [4.32, 10.69, 14.17], [4.31, 12.96, 15.41], [4.33, 7.9, 16.35], [4.32, 10.73, 17.18], [4.32, 13.52, 18.14], [4.32, 8.52, 19.09], [4.32, 11.29, 20.06], [4.32, 14.05, 21.02], [4.32, 9.07, 21.97], [4.32, 11.73, 22.8], [4.33, 14.82, 23.82]]}, "run_times": ["search for forms and paths on the learned potential PET-MAD (207 atoms): 2,489 s on 16 vCPUs (AMD EPYC).", "r²SCAN relaxations of forms, paths and saddles in the DFT code, 27 runs (207 atoms): 565 to 5,356 s each on 16 vCPUs (AMD EPYC, AMD EPYC 9755, Intel Xeon, Intel Xeon 6975P-C, Intel Xeon Platinum 8488C).", "search for forms and paths on the learned potential PET-MAD, 9 runs (127 to 207 atoms): 3 to 3,370 s each on 8 vCPUs (AMD EPYC, Intel Xeon).", "r²SCAN single point, with a search for lower electronic states, in the DFT code, 16 runs (127 to 207 atoms): 55 to 117 s each on one H100.", "PBEsol stresses of the perfect crystal, for its lattice, in the DFT code (2 atoms): 7 s on 16 vCPUs (AMD EPYC).", "PBEsol single point, with a search for lower electronic states, in the DFT code, 3 runs (207 atoms): 34 to 45 s each on one H100.", "RPBE stresses of the perfect crystal, for its lattice, in the DFT code (2 atoms): 10 s on 16 vCPUs (AMD EPYC).", "RPBE single point, with a search for lower electronic states, in the DFT code, 3 runs (207 atoms): 36 to 48 s each on one H100.", "r²SCAN single point, with a search for lower electronic states, in the DFT code, 4 runs (127 to 208 atoms): 468 to 4,713 s each on 16 vCPUs (AMD EPYC, AMD EPYC 9755, Intel Xeon).", "PBEsol single point, with a search for lower electronic states, in the DFT code, 4 runs (127 to 208 atoms): 308 to 1,397 s each on 16 vCPUs (AMD EPYC, Intel Xeon, Intel Xeon 6975P-C).", "RPBE single point, with a search for lower electronic states, in the DFT code, 4 runs (127 to 208 atoms): 261 to 1,373 s each on 16 vCPUs (AMD EPYC, Intel Xeon, Intel Xeon 6975P-C).", "r²SCAN relaxations of forms, paths and saddles in the DFT code, 3 runs (127 atoms): 1,222 to 2,364 s each on 8 vCPUs (AMD EPYC, AMD EPYC 9755, Intel Xeon)."]}